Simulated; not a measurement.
{"formula": "ZnCm2(SO4)2(TeO3)2", "space_group": "P-1", "property": "magnetic ordering temperature, exchange couplings and magnons", "method": {"name": "r²SCAN fit to collinear orders' energies, with a classical Monte Carlo", "program": "The DFT code and UppASD 6.0.2", "known_error": "Our tests had too few crystals with such spins to give its error."}, "notes": ["These values belong to the calculated collinear order, which may well not be the real one, and another order would have others.", "The couplings are from the energies of collinear orders, with the relaxed crystal held. 18 runs were made, in cells of up to 42 atoms. The k-meshes have 18 to 45 points.", "The Curie–Weiss temperature is much rougher than an ordering temperature, and can have the wrong sign where couplings compete.", "With the same couplings, quantum spins S would have mean-field and Curie–Weiss temperatures (S + 1)/S times as large as these classical ones.", "The remaining notes are on the crystal's structure and ground state.", "Nearly all the compounds of Cm from which the hull is built are copies of like elements' compounds, so a missing competing phase is likelier than usual.", "The gap in r²SCAN is typically 20 to 30% too narrow, by our tests.", "With spin–orbit coupling a gap in r²SCAN is usually too narrow, so it needn't be nearer the real one than the gap without.", "r²SCAN can choose the wrong magnetic order, or give one to a crystal that really has none."], "caution": "Some of these results are doubtful; see the notes after them.", "values": {"neel_temperature_K": null}, "structure": {"cell": {"a": 5.328, "b": 7.966, "c": 8.228, "alpha": 64.04, "beta": 73.13, "gamma": 85.75}, "sites": [["Zn", "1a", 0, 0, 0], ["Cm", "2i", 0.0846, 0.2511, 0.5164], ["Te", "2i", 0.4828, 0.7323, 0.1556], ["S", "2i", 0.2322, 0.7516, 0.7551], ["O", "2i", 0.1005, 0.5915, 0.7615], ["O", "2i", 0.1234, 0.7746, 0.9294], ["O", "2i", 0.1822, 0.9192, 0.5902], ["O", "2i", 0.251, 0.9243, 0.1604], ["O", "2i", 0.2567, 0.5653, 0.3889], ["O", "2i", 0.2814, 0.191, 0.7556], ["O", "2i", 0.4833, 0.2715, 0.2755]], "relaxed_in": "r²SCAN", "starting_structure": "a guess, made by putting other elements into another crystal's structure, with its cell estimated from like compounds, by learned potentials and a fit to DFT's volumes"}, "ground_state": {"method": "r²SCAN", "program": "dft", "energy_above_hull_meV_per_atom": 0, "magnetic_order": "antiferromagnetic"}, "notes_on_the_results": {"notes": ["Because of the f moments of Cm, none of the figures below is given as a value.", "They are fitted to E = −Σ J e·e over pairs of unit vectors, so a positive J favours parallel spins. There are 7 couplings, out to 7.7 Å, which take in those of longer bonds. Of the couplings, 1 is too small to tell from none, and taken as none. The fit has no separate term for one bond within that reach, at 7.14 Å, so its coupling is either missing or taken in by others. The fit misses the energies by 0.00 meV per spin, where those energies span 1.5 meV per spin. The spins are Cm 7.0 μB, by the orders' net moments. Spin–orbit coupling is left out, and the functional describes the f moments of Cm badly, so what follows may be far from the truth. One of the orders lies 0.05 meV per spin below the calculated order.", "The chief couplings in meV, each with the first atom's number of such neighbours and how their spins lie: Cm–Cm −1.40 (1 at 3.91 Å, opposed), +0.05 (1 at 4.30 Å, opposed), −0.03 (2 at 5.33 Å, parallel), −0.03 (1 at 5.77 Å, opposed), −0.06 (1 at 6.03 Å, opposed), −0.01 (1 at 6.97 Å, opposed).", "All of one atom's couplings add up to: Cm +1.38 meV. In such a sum each counts as positive where it favours this order. In the model, parallel spins lie 1.4 meV per spin above this order, with the structure held.", "Cooled in UppASD, the model ends in another collinear order, 0.05 meV per spin below this order. That gain is 7.0% of the cooled state's energy. In that state the Cm–Cm pairs at 5.33 Å that are parallel in this order have a mean cosine of −1.00, and the Cm–Cm pairs at 6.03 Å that are opposed in this order have a mean cosine of +1.00.", "In a classical Monte Carlo (UppASD) the cooled state orders at 0.44 K, against 5.7 K in mean field. That state isn't the collinear order that was calculated. The Curie–Weiss temperature is −5.8 K for these classical spins."]}, "run_times": {"this_property": ["r²SCAN single point, 18 runs (spin-polarised): from 17 s to 79 s (both of those: 42 atoms, 18 k-points) on 16 vCPUs, summing to 14 min.", "UppASD, classical Heisenberg Monte Carlo temperature scan with the model's ground state (2 spins and 7 couplings per cell, supercells of some thousands of spins): 23 s on 16 vCPUs (Intel Xeon).", "Together these used 3.8 vCPU-hours."]}}